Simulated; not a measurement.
{"subject": "Segregation of La to the Σ7 (321)[-111] symmetric tilt boundary of Mo (bcc)", "series": ["Guests at the Σ7 (321)[-111] symmetric tilt boundary of Mo (bcc), in which the guest changes", "La at the grain boundaries of Mo (bcc), in which the boundary changes", "La at the Σ7 (321)[-111] symmetric tilt boundary of bcc metals, in which the host changes"], "method": "Plane-wave PAW r²SCAN, at a cutoff of 450 eV, with no spin–orbit coupling, zero-point energy or entropy. The periodic cell has 150 sites and one guest for every 0.93 nm² of the boundary, 9.3 Å from its images. Its size is fixed, and its second boundary, whose atoms are held, is 12.9 Å away. The learned potential PET-MAD proposed forms at the boundary from 24 starts. r²SCAN relaxed 7 of those forms, mostly the likeliest to be lowest. The perfect crystal, in a cell of 128 sites, was searched likewise. The starts had the guest both on sites and in holes, and an atom that it replaces goes to the perfect crystal. A guest beside a vacancy wasn't tried, and a large one may lie lower there. Relaxations ran to 0.015 eV/Å, looser than the program's default, on 4 k-points with a Gaussian smearing of 0.25 eV. Each energy is a single point on 26 k-points, at a smearing of 0.15 eV, with a search for lower electronic states, extrapolated to no smearing. In those the program solves a few k-points and interpolates to the rest, which isn't its default, and the search's trials take a coarser mesh. The other cells' meshes are about as dense. The other methods are such single points on r²SCAN's lowest structures, scaled to their own volume of Mo: PBEsol (300 eV, lengths × 0.9932) and RPBE (300 eV, lengths × 1.008). Neighbours are an element's atoms up to 1.25 times as far as its nearest. A segregation energy is a form's energy less that of the guest's lowest form in the perfect crystal, so a negative one means that the boundary binds it. Whether the guest would dissolve or precipitate isn't tested.", "known_errors": "In our tests on 14 cases in metals, twice the area moved the lowest segregation energy by 0.04 eV on average (6% of the mean size, and at most 0.20 eV), and the change in the work of separation by 0.05 eV on average (5% of the mean size, and at most 0.39 eV). Harder searches on other potentials found a form over 0.05 eV lower, in the bulk or at the boundary, in none of 40 random cases, and on the faces in 1 of 40.", "lab_check": "This sort missed its lab check, of segregation energies in metals. Differences between guests' enthalpies in one metal were off by 0.43 eV, or 139% of their measured size. The median of three of our higher-energy boundaries stood for a polycrystal. Ours is the lowest site's energy at 0 K, while a measurement is made hot, and averages over many sites.", "clean_boundary": {"method": "r²SCAN", "crystal": "bcc", "sigma": 7, "disorientation_deg": 38.21, "energy_J_m2": 1.988, "excess_volume_A": 0.24, "work_of_separation_J_m2": 4.53, "roomiest_hole_radius_A": 2.08, "roomiest_hole_radius_in_the_bulk_A": 1.76, "repeat_in_coincidence_cells": 1, "found_by": "A search of 2,444 trials on interatomic potentials, ranked by the learned PET-MAD, varied the grains' slide, the boundary's number of atoms and its repeat, at the crystal's composition. r²SCAN relaxed the lowest candidates, and this is the lowest of those that ended soundly, or the simplest that ties with it."}, "in_the_perfect_crystal": [{"form": "in place of Mo", "r²SCAN": {"site_without_the_guest": {"neighbours": "14 Mo at a mean 2.91 Å", "Voronoi_volume_A3": 15.6}, "guest_to_neighbours_A": {"Mo": [2.79, 2.79, 2.79, 2.79, 2.79, 2.79, 2.79, 2.79, 3.23, 3.23, 3.23, 3.23, 3.23, 3.23]}, "guest_Voronoi_volume_A3": 16.8, "largest_move_of_the_host_A": 0.08, "guest_Bader_charge_e": 0.42}}], "at_the_boundary": [{"form": "in place of Mo, 0.9 Å from the plane (the roomiest site)", "such_places_per_nm2": 5.38, "r²SCAN": {"site_without_the_guest": {"neighbours": "12 Mo at a mean 2.96 Å", "Voronoi_volume_A3": 18.0}, "guest_off_that_site_A": 0.38, "guest_to_neighbours_A": {"Mo": [2.77, 2.89, 2.92, 2.95, 3.03, 3.16, 3.17, 3.24, 3.25, 3.26, 3.35, 3.37]}, "guest_Voronoi_volume_A3": 20.7, "largest_move_of_the_host_A": 0.24, "guest_Bader_charge_e": 0.85, "segregation_energy_eV": -2.48}}, {"form": "in place of Mo, 2.3 Å from the plane", "such_places_per_nm2": 5.38, "r²SCAN": {"site_without_the_guest": {"neighbours": "12 Mo at a mean 2.91 Å", "Voronoi_volume_A3": 17.1}, "guest_off_that_site_A": 0.46, "guest_to_neighbours_A": {"Mo": [2.66, 2.73, 2.86, 2.88, 3.02, 3.05, 3.13, 3.17, 3.22, 3.26]}, "guest_Voronoi_volume_A3": 19.6, "largest_move_of_the_host_A": 0.26, "guest_Bader_charge_e": 0.71, "segregation_energy_eV": -1.74}}, {"form": "in place of Mo, 0.8 Å from the plane", "such_places_per_nm2": 5.38, "r²SCAN": {"site_without_the_guest": {"neighbours": "13 Mo at a mean 2.92 Å", "Voronoi_volume_A3": 16.4}, "guest_to_neighbours_A": {"Mo": [2.81, 2.85, 2.85, 2.88, 2.91, 3.0, 3.03, 3.03, 3.17, 3.21, 3.31, 3.36, 3.49]}, "guest_Voronoi_volume_A3": 19.4, "largest_move_of_the_host_A": 0.36, "guest_Bader_charge_e": 0.67, "segregation_energy_eV": -1.34}}, {"form": "in place of Mo, 2.0 Å from the plane", "such_places_per_nm2": 5.38, "r²SCAN": {"site_without_the_guest": {"neighbours": "13 Mo at a mean 2.88 Å", "Voronoi_volume_A3": 15.7}, "guest_off_that_site_A": 0.54, "guest_to_neighbours_A": {"Mo": [2.69, 2.82, 2.83, 2.92, 2.94, 3.02, 3.08, 3.12, 3.2, 3.22, 3.25]}, "guest_Voronoi_volume_A3": 19.5, "largest_move_of_the_host_A": 1.0, "guest_Bader_charge_e": 0.68, "segregation_energy_eV": -0.99}}, {"form": "on a site of Mo, whose atom it has pushed into a hole, 0.9 Å from the plane", "such_places_per_nm2": 5.38, "r²SCAN": {"site_without_the_guest": {"neighbours": "12 Mo at a mean 2.96 Å", "Voronoi_volume_A3": 18.0}, "guest_off_that_site_A": 0.42, "guest_to_neighbours_A": {"Mo": [2.74, 2.87, 2.91, 3.0, 3.13, 3.17, 3.21, 3.24, 3.25, 3.29, 3.31, 3.37, 3.42]}, "guest_Voronoi_volume_A3": 20.8, "largest_move_of_the_host_but_for_the_pushed_atom_A": 0.66, "guest_Bader_charge_e": 0.88, "segregation_energy_eV": -0.87}}, {"form": "in place of Mo, 3.6 Å from the plane", "such_places_per_nm2": 5.38, "r²SCAN": {"site_without_the_guest": {"neighbours": "14 Mo at a mean 2.92 Å", "Voronoi_volume_A3": 15.8}, "guest_off_that_site_A": 0.47, "guest_to_neighbours_A": {"Mo": [2.63, 2.67, 2.85, 2.86, 3.03, 3.04, 3.04, 3.05, 3.2, 3.25]}, "guest_Voronoi_volume_A3": 18.9, "largest_move_of_the_host_A": 0.86, "guest_Bader_charge_e": 0.62, "segregation_energy_eV": -0.78}}, {"form": "in place of Mo, 0.5 Å from the plane (the tightest site)", "such_places_per_nm2": 5.38, "r²SCAN": {"site_without_the_guest": {"neighbours": "11 Mo at a mean 2.80 Å", "Voronoi_volume_A3": 15.5}, "guest_off_that_site_A": 0.48, "guest_to_neighbours_A": {"Mo": [2.48, 2.72, 2.8, 2.82, 2.83, 2.95, 3.03, 3.08]}, "guest_Voronoi_volume_A3": 18.2, "largest_move_of_the_host_A": 0.37, "guest_Bader_charge_e": 0.48, "segregation_energy_eV": -0.62}}], "lowest_form": {"segregation_energy_eV": {"r²SCAN": -2.48, "PBEsol": -2.24, "RPBE": -2.36}, "agreement": "The methods agree on the sign. In r²SCAN, PBEsol and RPBE the boundary binds the guest. They span 0.24 eV, or 10% of the largest."}, "cohesion": {"method": "The cell is parted at the weakest cut that was found for the clean boundary (others may be as weak) by 13 Å of vacuum, with a dipole correction, and relaxed. The change in the work of separation is the guest's energy on the faces less that in its lowest form at the boundary (Rice and Wang's measure), so a positive one strengthens it and a negative one embrittles it. This is ideal brittle parting, with no plasticity, and it matters only as far as the guest gathers there. r²SCAN relaxed 3 of the potential's forms on the faces.", "lab_check": "This sort passed its lab check, of the sign of a guest's effect on cohesion in metals. Most of those measurements are loose, and the size of the change is unchecked.", "with_the_guest_in_its_lowest_form_on_or_just_under_either_face": {"form": "added, 1.4 Å beyond the outermost plane of a face", "r²SCAN": {"guest_to_neighbours_A": {"Mo": [2.94, 2.98, 3.16, 3.29, 3.55, 3.57]}, "largest_move_of_the_host_A": 0.07, "guest_Bader_charge_e": 1.12, "change_in_work_function_eV": -0.92, "segregation_energy_eV": -5.21}, "change_in_work_of_separation_eV_per_guest": {"r²SCAN": -2.74, "PBEsol": -2.51, "RPBE": -2.46}, "at_this_coverage": {"r²SCAN": {"J_m2": -0.47, "percent_of_the_clean_work": -10.4}}, "agreement": "The methods agree on the sign. In r²SCAN, PBEsol and RPBE it lowers the work of separation of the boundary. They span 0.28 eV, or 10% of the largest."}, "with_the_guest_left_where_that_cut_finds_it": {"form": "in place of Mo, 0.2 Å beyond the outermost plane of a face", "r²SCAN": {"site_without_the_guest": {"neighbours": "10 Mo at a mean 2.85 Å"}, "guest_off_that_site_A": 1.02, "guest_to_neighbours_A": {"Mo": [2.97, 3.01, 3.02, 3.07, 3.3, 3.31, 3.49, 3.49]}, "largest_move_of_the_host_A": 0.16, "guest_Bader_charge_e": 1.06, "change_in_work_function_eV": -0.39, "segregation_energy_eV": -4.42}, "change_in_work_of_separation_eV_per_guest": {"r²SCAN": -1.95, "PBEsol": -1.82, "RPBE": -1.77}, "at_this_coverage": {"r²SCAN": {"J_m2": -0.34, "percent_of_the_clean_work": -7.4}}, "agreement": "The methods agree on the sign. In r²SCAN, PBEsol and RPBE it lowers the work of this parting, which isn't the easiest. They span 0.18 eV, or 9% of the largest."}}, "structure": {"about": "The lowest form at the boundary, relaxed in r²SCAN, in Å, from the guest outwards. The boundary is normal to z.", "cell": [[7.276, 6.806, 0.0], [-6.367, 6.806, 0.0], [0.0, 0.0, 25.746]], "atoms": "La 0.00 0.00 0.00; Mo -0.95 2.61 -0.02; Mo 0.94 -2.29 -1.48; Mo -2.90 -0.08 0.32; Mo 2.94 -0.07 0.31; Mo 0.93 -2.47 1.50; Mo 1.81 2.58 -0.03; Mo 0.92 1.92 2.34; Mo -0.93 -0.26 -3.09; Mo -1.85 -2.24 -1.45; Mo -0.94 -0.50 3.09; Mo 0.88 2.17 -2.38; Mo -1.84 -2.40 1.47; Mo -1.83 1.91 2.35; Mo 1.81 -0.26 -3.06; Mo 1.81 -0.50 3.08; Mo -1.84 2.15 -2.37; Mo -0.06 -4.36 -0.04; Mo -3.66 2.45 -0.04; Mo 3.64 -2.16 -1.37; Mo 3.63 -2.40 1.47; Mo 0.00 4.44 1.48; Mo 3.63 1.89 2.32; Mo -3.65 -0.25 -3.00; Mo -0.01 -2.66 -3.95; Mo 3.58 2.13 -2.37; Mo -3.66 -0.49 3.07; Mo 0.01 4.66 -1.38; Mo 0.00 -2.94 3.96; Mo 0.00 1.42 4.80; Mo -0.02 1.71 -4.79; Mo -2.77 -4.31 -0.04; Mo -4.54 -2.16 -1.39; Mo -0.97 -4.68 -2.38; Mo -4.55 -2.39 1.49; Mo 4.53 -0.25 -3.00; Mo -5.43 -0.07 0.33; Mo 5.45 -0.07 0.29; Mo -4.56 1.91 2.32; Mo 2.73 -2.65 -3.95; Mo -2.76 -2.66 -3.93; Mo 4.54 -0.49 3.07; Mo 1.78 -4.64 -2.36; Mo -0.93 -4.92 2.31; Mo -0.91 3.88 3.97; Mo -2.73 -2.94 3.96; Mo 2.74 -2.93 3.98; Mo 2.74 1.42 4.80; Mo -2.74 1.43 4.80; Mo 0.90 -0.71 -5.60; Mo 2.71 1.71 -4.79; Mo 0.90 -1.00 5.62; Mo -2.75 1.72 -4.79; Mo -0.93 4.17 -3.93; Mo 1.82 3.86 3.96; Mo -1.84 -0.70 -5.58; Mo -1.82 -1.00 5.60; Mo 1.79 4.16 -3.92; Mo 3.62 -0.70 -5.60; Mo 3.63 -1.00 5.62; Mo -6.38 -0.24 -2.99; Mo 0.89 -5.10 -4.79; Mo 0.90 6.33 3.06; Mo -0.94 -3.13 -6.45; Mo -1.84 -5.10 -4.79; Mo -4.57 -0.70 -5.58; Mo 0.91 -5.38 4.79; Mo -4.56 -1.00 5.61; Mo 0.91 3.35 6.47; Mo -0.92 -3.45 6.46; Mo 1.80 -3.13 -6.45; Mo 5.46 1.42 4.80; Mo -0.91 0.92 7.33; Mo -0.93 1.24 -7.30; Mo 0.88 3.68 -6.44; Mo -1.82 3.35 6.47; Mo 1.81 -3.45 6.47; Mo 1.82 0.92 7.34; Mo 1.80 1.25 -7.30; Mo -1.84 3.68 -6.45; Mo -3.67 -3.12 -6.44; Mo 0.00 5.80 5.61; Mo 3.63 3.36 6.46; Mo -0.03 -1.17 -8.12; Mo -3.64 0.92 7.33; Mo -0.01 -1.49 8.11; Mo -3.66 1.24 -7.29; Mo -0.03 6.11 -5.58; Mo 2.70 -1.17 -8.12; Mo -2.76 -1.17 -8.12; Mo 4.55 0.92 7.33; Mo 4.53 1.24 -7.30; Mo 2.72 -1.49 8.11; Mo -2.74 -1.49 8.11; Mo -0.02 -5.56 -7.30; Mo 0.00 -5.89 7.33; Mo -0.01 2.83 8.97; Mo -0.03 3.20 -8.95; Mo 0.88 -3.61 -8.95; Mo -0.92 5.31 8.11; Mo 2.72 2.83 8.97; Mo -2.74 2.83 8.97; Mo -1.85 -3.61 -8.95; Mo 5.43 -1.17 -8.12; Mo 0.90 -3.97 8.97; Mo 1.81 5.31 8.11; Mo -5.49 -1.17 -8.12; Mo 2.69 3.20 -8.95; Mo -2.76 3.20 -8.95; Mo 0.89 0.77 -9.85; Mo -1.83 -3.97 8.97; Mo 0.89 0.45 9.94; Mo -1.84 0.77 -9.85; Mo -1.84 0.45 9.94; Mo 3.62 0.77 -9.85; Mo 3.62 0.45 9.94; Mo -0.88 -1.97 10.49; Mo -0.94 -1.61 -10.58; Mo 1.84 -1.97 10.49; Mo 1.79 -1.61 -10.58; Mo -4.57 0.77 -9.85; Mo -4.57 0.45 9.94; Mo -3.61 -1.97 10.49; Mo -3.66 -1.61 -10.58; Mo -0.93 -6.04 -9.85; Mo 0.93 4.84 10.49; Mo 4.57 -1.97 10.49; Mo 4.52 -1.61 -10.58; Mo -0.93 2.71 -11.44; Mo 6.35 0.45 9.94; Mo -0.96 2.42 11.53; Mo 0.88 5.19 -10.58; Mo 1.80 2.71 -11.44; Mo 1.77 2.42 11.53; Mo -0.02 -4.10 -11.44; Mo -3.66 2.71 -11.44; Mo -0.05 -4.39 11.53; Mo -3.69 2.42 11.53; Mo -2.75 -4.10 -11.44; Mo -0.06 0.39 -12.53; Mo 4.50 2.42 11.53; Mo 2.67 0.39 -12.53; Mo -2.79 0.39 -12.53; Mo 0.91 -2.13 12.81; Mo -1.82 -2.13 12.81; Mo 3.64 -2.13 12.81; Mo 0.00 4.68 12.81; Mo 5.40 0.39 -12.53; Mo -5.52 0.39 -12.53; Mo -4.54 -2.13 12.81"}, "run_times": ["relaxations with the learned potential PET-MAD, which propose the guest's sites, 3 runs (128 to 150 atoms): 69 to 163 s each on 16 vCPUs (AMD EPYC, Intel Xeon).", "r²SCAN relaxation, 16 runs (128 to 151 atoms): 177 to 4,428 s each on 8 vCPUs (AMD EPYC, AMD EPYC 9755, Intel Xeon, Intel Xeon 6975P-C).", "r²SCAN single point, with a search for lower electronic states, in the DFT code, 9 runs (128 to 151 atoms): 340 to 3,277 s each on 16 vCPUs (AMD EPYC, AMD EPYC 9755, Intel Xeon, Intel Xeon 6975P-C).", "PBEsol stresses of the perfect crystal, for its lattice, in the DFT code (1 atoms): 5 s on 16 vCPUs (AMD EPYC).", "PBEsol single point, with a search for lower electronic states, in the DFT code, 2 runs (128 atoms): 144 to 184 s each on 16 vCPUs (AMD EPYC).", "RPBE stresses of the perfect crystal, for its lattice, in the DFT code (1 atoms): 4 s on 16 vCPUs (AMD EPYC).", "RPBE single point, with a search for lower electronic states, in the DFT code, 2 runs (128 atoms): 100 to 186 s each on 16 vCPUs (AMD EPYC).", "r²SCAN single point, with a search for lower electronic states, in the DFT code, 2 runs (150 atoms): 36 to 58 s each on one H200.", "PBEsol single point, with a search for lower electronic states, in the DFT code, 3 runs (150 to 151 atoms): 21 to 27 s each on one H100.", "PBEsol single point, with a search for lower electronic states, in the DFT code, 2 runs (150 atoms): 22 to 25 s each on one H200.", "RPBE single point, with a search for lower electronic states, in the DFT code, 3 runs (150 to 151 atoms): 22 to 29 s each on one H100.", "RPBE single point, with a search for lower electronic states, in the DFT code, 2 runs (150 atoms): 26 to 27 s each on one H200.", "r²SCAN relaxation (150 atoms): 15 s on one H200.", "r²SCAN relaxation, 4 runs (150 to 151 atoms): 16 to 26 s each on one H100.", "r²SCAN single point, with a search for lower electronic states, in the DFT code, 2 runs (150 to 151 atoms): 74 s each on one H100."]}